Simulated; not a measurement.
{"formula": "Ca13In6F43", "space_group": "R3", "property": "Bader charges", "method": {"name": "r²SCAN, with Bader's analysis of the density", "program": "our DFT code", "known_error": "In our tests on over 100 crystals, our DFT code's and VASP's mean charges of an element differed by 0.01 e in the median, and by about 0.3 e at most, in perchlorates, where our DFT code's match a calculation with all the electrons."}, "notes": ["Sites are numbered by element in the order of the structure's list, and are given only where an element's atoms differ by 0.05 e or more.", "A Bader charge is not an oxidation state: in a salt it's usually smaller, and in an alloy it also counts how the atoms share the space.", "Our own script averages the atoms' charges, and gives any maximum of the density on a bond between two like atoms of a non-metal or metalloid to those atoms.", "Electrons between the atoms, as in an electride, count as an atom's unless the density has a maximum there."], "caution": "The crystal's structure or ground state is in some doubt; see the notes after the results.", "values": {"mean_charges_e": {"Ca": 1.71, "In": 2.15, "F": -0.82}, "charges_of_unlike_sites_e": {"F1": -0.81, "F2": -0.79, "F3": -0.83, "F4": -0.82, "F5": -0.85, "F6": -0.82, "F7": -0.82, "F8": -0.79, "F9": -0.85, "F10": -0.82, "F11": -0.78, "F12": -0.82, "F13": -0.82, "F14": -0.82, "F15": -0.79}, "mean_basin_volumes_Å3": {"Ca": 11.4, "In": 10.8, "F": 12.8}}, "structure": {"cell": {"a": 16.667, "c": 9.512}, "sites": [["Ca", "3a", 0, 0, 0], ["Ca", "9b", 0.0311, 0.7635, 0.3129], ["Ca", "9b", 0.0688, 0.5061, 0.6392], ["Ca", "9b", 0.0952, 0.3956, 0.2967], ["Ca", "9b", 0.1743, 0.7694, 0.6383], ["In", "9b", 0.0168, 0.8668, 0.6463], ["In", "9b", 0.1413, 0.0158, 0.2994], ["F", "3a", 0, 0, 0.4156], ["F", "9b", 0.0128, 0.9072, 0.2099], ["F", "9b", 0.0176, 0.8793, 0.8843], ["F", "9b", 0.0304, 0.7468, 0.5688], ["F", "9b", 0.038, 0.7569, 0.0591], ["F", "9b", 0.0664, 0.5012, 0.8831], ["F", "9b", 0.0689, 0.5142, 0.3901], ["F", "9b", 0.0864, 0.1935, 0.4628], ["F", "9b", 0.0878, 0.384, 0.5476], ["F", "9b", 0.0849, 0.3877, 0.0434], ["F", "9b", 0.1051, 0.0123, 0.6879], ["F", "9b", 0.1466, 0.018, 0.0531], ["F", "9b", 0.1678, 0.7674, 0.3936], ["F", "9b", 0.1806, 0.7781, 0.8842], ["F", "9b", 0.1932, 0.116, 0.4677]], "relaxed_in": "r²SCAN", "starting_structure": "a guess, made by putting other elements into another crystal's structure, and relaxing or resizing it with learned potentials"}, "ground_state": {"method": "r²SCAN", "program": "our DFT code", "energy_above_hull_meV_per_atom": 18, "magnetic_order": "none"}, "notes_on_the_results": {"notes": ["The remaining notes are on the crystal's structure and ground state.", "The ground state's Fermi level lies about 0.4 eV above a gap of about 5.0 eV, with 1 electron between them for every 62 atoms, and about 0.2 eV below a gap of about 0.7 eV, with 1 hole between them for every 62 atoms. A functional without exact exchange, or a high symmetry, can spread out a carrier that the real crystal traps.", "In our runs, under 1% of the halogen-rich crystals that began from a measured structure were metals without moments. So the real crystal may distort, split its valences or take moments, and have a gap, though HSE06 seldom opened one in such a metal's own structure."]}, "run_times": {"this_property": ["Our DFT code, r²SCAN single point with Bader charges (62 atoms, 135 k-points): 3.5 min on 16 vCPUs (Intel Xeon)."]}}